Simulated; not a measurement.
{"property": "how strain changes a point defect's energies", "host": "β-Ga2O3", "formula": "Ga2O3", "defect": "Ge on a site of Ga paired with an interstitial H", "symbol": "Ge_Ga–H_i", "method": "Plane-wave PAW DFT, in a supercell of 170 sites with one k-point away from Γ, Gaussian smearing of 0.01 eV and no symmetry, at 0 K and without vibrations, dispersion or spin–orbit coupling. Each charge starts from its own lowest site, structure and spin, which a search of many sites, rebonded shapes and random moves had found in r²SCAN and HSE06, without strain and with an older build. HSE06 relaxed the atoms to 0.005 eV/Å without strain, and to 0.01 at each strain of the series. DD-r²SCAN and r²SCAN each moved the atoms again, without strain. Each method has its own lattice and elastic constants, and its cutoff's middle is 510 eV in HSE06, 570 eV in DD-r²SCAN and 570 eV in r²SCAN. DD-r²SCAN is a dielectric-dependent global hybrid on r²SCAN, whose 26.5% of exact exchange is the inverse of r²SCAN's optical permittivity. G₀W₀ gives only the slope of the host's gap, on r²SCAN's orbitals and lattice and among 4×2×2 k-points, and warned that its gap or screening isn't converged. Each relaxed cell was searched for lower electronic states. A strained one starts from the unstrained structure and magnetic order, so another form may come lower under strain. Dipoles come from the stress less the perfect supercell's, averaged over the defect's own symmetry. Charged formation energies have Kumagai and Oba's correction, with r²SCAN's static permittivity and its slope in the strain. Their dipoles take the band edge's own slope, in place of the program's estimated offset.", "known_error": "Against measurements, and as a share of their mean size, HSE06 missed the volumes of 12 dopants in Si, Ge, GaAs and diamond by 20% on average, the pressure shifts of 16 levels in Si, Ge, GaAs and InP by 19%, and the traceless dipoles of 6 defects in Si and diamond by 26%, with every clear sign right. Most of those levels' shifts are largely the band's own. No other host was checked, and so no oxide or nitride.", "definitions": "Strain and stress are positive in tension. The conventional cell's a lies along x and its b in the plane of x and y, and tensors are listed as xx, yy, zz, yz, xz and xy. The elastic dipole is minus the formation energy's slope in the strain, with the atoms' chemical potentials fixed. The relaxation volume is that energy's slope in the pressure, where 1 Å³ is 6.24 meV/GPa. It's the crystal's change of volume at a fixed number of sites. An atom's listed neighbours are only its nearest, and may leave out bonds that are over about a tenth longer. A charged defect's values depend on where its electrons go, and have the Fermi level tied to the valence band's top unless they name the conduction band. Where a strain splits either edge, dipoles and slopes take its mean, while the series takes the highest valence state and the lowest conduction one. Under biaxial strain the crystal is a film on the named plane with a free face, and under uniaxial stress a bar along the named direction with free sides, both by linear elasticity. The values hold only for the printed form and its copies under the host's symmetry. Any form on an unlike site or along an unlike bond wasn't strained, though it can lie close in energy and have slopes of the other sign.", "notes": ["At the charge +2: In the search this pair lay above its separated parts at every Fermi level, so it isn't bound, and would last only while they can't move."], "host_crystal": {"space_group": "C2/m", "a_b_c_Å": {"HSE06": [12.279, 3.042, 5.808], "DD-r²SCAN": [12.163, 3.017, 5.77], "r²SCAN": [12.256, 3.04, 5.809]}, "β_in_HSE06_degrees": 103.8, "volume_per_atom_Å3": {"HSE06": 10.53, "DD-r²SCAN": 10.28, "r²SCAN": 10.51}, "bulk_modulus_GPa": {"HSE06": 181, "DD-r²SCAN": 197, "r²SCAN": 181}, "elastic_constants_in_HSE06_GPa": {"C11": 246, "C12": 127, "C13": 135, "C15": -19, "C22": 357, "C23": 81, "C25": 14, "C33": 358, "C35": 8, "C44": 52, "C46": 18, "C55": 76, "C66": 99}, "band_gap_eV": {"HSE06": 4.19, "DD-r²SCAN": 5.74, "r²SCAN": 3.02}, "gap_under_pressure_meV_per_GPa": {"HSE06": 46.3, "DD-r²SCAN": 44.7, "r²SCAN": 45.0, "G₀W₀": 53.8}, "dipole_to_add_per_unit_charge_for_the_conduction_band_in_HSE06_eV": [8.4, 7.8, 9.0, 0.0, -0.6, 0.0]}, "states": [{"charge": 2, "net_spin_μB": 0, "structure_in_HSE06": {"point_group_within_0.1_Å": "1", "in_words": "One H lies between the sites, with 1 O at 0.97 Å. One Ge has 4 O at 1.75 to 1.78 Å, and lies on a site of Ga, which in the perfect crystal has 4 neighbours at a mean 1.84 Å.", "nearest_atoms_Å": ["H -0.97 0.83 -0.41", "Ge 0.99 -0.83 0.41", "O -1.92 0.72 -0.26", "O 1.90 -2.29 0.69", "O 1.92 0.64 0.70", "O 0.48 -0.80 -1.27", "O -0.35 -0.77 1.58"]}, "Bader_charges_and_volumes_in_HSE06": "H +0.59 e and 1.7 Å³; Ge +2.51 e and 7.4 Å³; the perfect host's Ga +2.01 e and 7.7 Å³; the perfect host's O -1.34 e and 12.4 Å³", "elastic_dipole_eV": {"HSE06": [2.2, 2.9, 1.4, 0.1, 3.1, -0.4], "DD-r²SCAN": [2.3, 3.2, 1.1, 0.2, 3.5, -0.5], "r²SCAN": [1.8, 2.7, 1.4, 0.2, 2.9, -0.5]}, "relaxation_volume_Å3": {"HSE06": 2.0, "DD-r²SCAN": 1.9, "r²SCAN": 1.8}, "relaxation_volume_with_the_Fermi_level_at_the_conduction_band_Å3": {"HSE06": 16.8, "DD-r²SCAN": 16.2, "r²SCAN": 16.3}, "slopes_of_the_formation_energy": {"meV_per_%_of_biaxial_strain": {"(0 0 1)": {"HSE06": -46, "DD-r²SCAN": -54, "r²SCAN": -41}}, "meV_per_%_of_strain_under_uniaxial_stress": {"[1 0 0]": {"HSE06": -19, "DD-r²SCAN": -23, "r²SCAN": -16}}}}, {"charge": 0, "net_spin_μB": 0, "structure_in_HSE06": {"point_group_within_0.1_Å": "1", "in_words": "One Ge has 1 H at 1.57 Å and 4 O at 1.81 to 1.86 Å, and lies 0.23 Å from a site of Ga, which in the perfect crystal has 4 neighbours at a mean 1.84 Å. One H lies between the sites, with 1 Ge at 1.57 Å and 1 Ga at 1.85 Å.", "nearest_atoms_Å": ["Ge 0.47 -0.62 0.13", "H -0.47 0.62 -0.13", "O 0.23 -0.89 -1.65", "O 1.71 0.66 0.51", "O 1.46 -2.15 0.43", "Ga 0.55 2.13 0.17", "O -0.75 -0.91 1.51"]}, "Bader_charges_and_volumes_in_HSE06": "Ge +2.38 e and 7.4 Å³; H -0.43 e and 4.9 Å³", "elastic_dipole_eV": {"HSE06": [6.0, -1.0, 6.3, 0.1, -1.2, 0.9], "DD-r²SCAN": [6.5, -0.9, 6.5, 0.2, -1.2, 0.9], "r²SCAN": [6.4, -0.6, 6.6, 0.1, -1.2, 0.9]}, "relaxation_volume_Å3": {"HSE06": 3.6, "DD-r²SCAN": 3.5, "r²SCAN": 3.9}, "slopes_of_the_formation_energy": {"meV_per_%_of_biaxial_strain": {"(0 0 1)": {"HSE06": -10, "DD-r²SCAN": -13, "r²SCAN": -14}}, "meV_per_%_of_strain_under_uniaxial_stress": {"[1 0 0]": {"HSE06": -39, "DD-r²SCAN": -42, "r²SCAN": -40}}}}], "levels": [{"transition": "(+2/0)", "above_the_valence_band_eV": {"HSE06": 3.77, "DD-r²SCAN": 4.51, "r²SCAN": 2.83}, "growth_of_its_distance_from_the_valence_band_meV_per_GPa": {"HSE06": 5, "DD-r²SCAN": 5, "r²SCAN": 6}, "growth_of_its_distance_from_the_conduction_band_meV_per_GPa": {"HSE06": 41, "DD-r²SCAN": 40, "r²SCAN": 39}}], "agreement_of_the_methods": "Each of the defect's volumes and slopes has 3 methods. Of the 9 that aren't close to zero, they agree on every sign, and their range is a median 9% of the largest size. They agree on the order of the charges' volumes.", "series_in_HSE06": {"hydrostatic_pressure": {"volume_change_%": [-1.5, 0.0, 1.5], "pressure_GPa": [2.8, 0.0, -2.63], "band_gap_eV": [4.316, 4.19, 4.065], "charge_+2": {"change_in_formation_energy_meV": [36, 0, -38], "the_same_at_the_conduction_band_meV": [287, 0, -288], "mean_distance_from_H_to_its_1_nearest_O_Å": [0.968, 0.966, 0.965], "mean_distance_from_Ge_to_its_4_nearest_O_Å": [1.755, 1.76, 1.764]}, "charge_0": {"change_in_formation_energy_meV": [63, 0, -59], "mean_distance_from_Ge_to_its_1_nearest_H_Å": [1.567, 1.57, 1.573], "mean_distance_from_H_to_its_1_nearest_Ge_Å": [1.567, 1.57, 1.573]}, "(+2/0)_above_the_valence_band_eV": [3.783, 3.769, 3.759]}, "biaxial_strain_on_(0 0 1)": {"strain_%": [-2.0, -1.0, 0.0, 1.0, 2.0], "stress_GPa": [-7.17, -3.62, 0.0, 3.62, 7.17], "volume_change_per_unit_strain": 1.39, "band_gap_eV": [4.386, 4.293, 4.19, 4.038, 3.861], "rise_of_the_valence_top_beyond_its_mean_slope_meV": [-2, -1, 0, 41, 98], "charge_+2": {"change_in_formation_energy_meV": [105, 48, 0, 36, 104], "the_same_at_the_conduction_band_meV": [496, 254, 0, -269, -554], "mean_distance_from_H_to_its_1_nearest_O_Å": [0.969, 0.967, 0.966, 0.965, 0.965], "mean_distance_from_Ge_to_its_4_nearest_O_Å": [1.752, 1.756, 1.76, 1.764, 1.768]}, "charge_0": {"change_in_formation_energy_meV": [36, 13, 0, -8, -13], "mean_distance_from_Ge_to_its_1_nearest_H_Å": [1.559, 1.565, 1.57, 1.576, 1.58], "mean_distance_from_H_to_its_1_nearest_Ge_Å": [1.559, 1.565, 1.57, 1.576, 1.58]}, "(+2/0)_above_the_valence_band_eV": [3.735, 3.752, 3.769, 3.748, 3.711]}, "uniaxial_stress_along_[1 0 0]": {"strain_%": [-1.0, 0.0, 1.0], "stress_GPa": [-1.6, 0.0, 1.59], "volume_change_per_unit_strain": 0.39, "band_gap_eV": [4.221, 4.19, 4.157], "charge_+2": {"change_in_formation_energy_meV": [18, 0, -15], "the_same_at_the_conduction_band_meV": [80, 0, -81], "mean_distance_from_H_to_its_1_nearest_O_Å": [0.966, 0.966, 0.966], "mean_distance_from_Ge_to_its_4_nearest_O_Å": [1.759, 1.76, 1.761]}, "charge_0": {"change_in_formation_energy_meV": [42, 0, -38], "mean_distance_from_Ge_to_its_1_nearest_H_Å": [1.569, 1.57, 1.572], "mean_distance_from_H_to_its_1_nearest_Ge_Å": [1.569, 1.57, 1.572]}, "(+2/0)_above_the_valence_band_eV": [3.781, 3.769, 3.758]}}, "run_times": ["HSE06 relaxation and search for lower states of the perfect supercell, in the DFT code (170 atoms): 29 s on one H200.", "HSE06 relaxation and search for lower states, in the DFT code, 2 runs (171 atoms): 826 to 850 s each on 16 vCPUs (AMD EPYC).", "HSE06 relaxations and searches for lower states under strain of the perfect supercell, in the DFT code, 2 runs (170 atoms): 53 to 57 s each on one H200.", "HSE06 relaxations and searches for lower states under strain of the perfect supercell, in the DFT code (170 atoms): 91 s on one H100.", "HSE06 relaxations and searches for lower states under strain, in the DFT code, 2 runs (171 atoms): 11,495 to 14,316 s each on 16 vCPUs (AMD EPYC 9755).", "DD-r²SCAN relaxation and search for lower states of the perfect supercell, in the DFT code (170 atoms): 42 s on one H200.", "DD-r²SCAN relaxation and search for lower states, in the DFT code, 2 runs (171 atoms): 40 to 42 s each on one H100.", "r²SCAN relaxation and search for lower states of the perfect supercell, in the DFT code (170 atoms): 139 s on 8 vCPUs (AMD EPYC).", "r²SCAN relaxation and search for lower states, in the DFT code, 2 runs (171 atoms): 184 to 303 s each on 8 vCPUs (Intel Xeon)."]}